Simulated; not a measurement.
{"formula": "Ca3RuO6", "space_group": "P2_1/c", "property": "magnetic ground state among collinear orders", "method": {"name": "r²SCAN", "program": "dft", "known_error": "On oxides and halides that come out as metals without a U in our tests, it told rightly whether a magnet has a net moment or is an antiferromagnet in 25 of 44, and gave moments to 32 of 38 that have no magnetic order. Its competing phases and elements may have used one too. Put on one zero, their energies agreed within 0.13 meV per atom in nine of ten, but about one magnetic run in fifty ended in another state."}, "notes": ["The moments are spins alone, and a site's is that within a sphere whose radius is about 0.4 of its atom's shortest bond. That holds only a third to three quarters of a 4d or 5d ion's spin.", "A label such as O1 counts that element's sites, in the structure's order.", "The polarisation is averaged over about 0.1 eV.", "Without a U, r²SCAN can turn an insulating oxide or halide with moments into a metal.", "r²SCAN can give a metal moments that are too large, or that the real one lacks, and can choose the wrong order."], "caution": "Some of these results are doubtful; see the notes after them.", "values": {"magnetic_order": "ferromagnetic", "kind_of_order_is_decided_in_this_method": true, "net_moment_μB_per_formula_unit": 2.0, "magnetisation_T": 0.18, "site_moments_μB": {"Ru": 1.11, "O1": 0.06, "O2": 0.09, "O3": 0.04}, "spin_polarisation_at_fermi_level_percent": 100, "whole_band_gap_of_the_insulating_spin_eV": 1.42, "list_of_orders": [{"order": "parallel spins", "energy_meV_per_magnetic_atom": 0}, {"order": "spins opposed in all of the Ru–Ru pairs at 5.51 Å, half at 5.63 Å and none at 5.79 Å", "energy_meV_per_magnetic_atom": 5.5}, {"order": "spins opposed in none of the Ru–Ru pairs at 5.51 Å, 1/4 at 5.63 Å and half at 5.79 Å", "energy_meV_per_magnetic_atom": 12.7}, {"order": "spins opposed in none of the Ru–Ru pairs at 5.51 Å, half at 5.63 Å and none at 5.79 Å", "energy_meV_per_magnetic_atom": 19.2}]}, "structure": {"cell": {"a": 5.511, "b": 5.788, "c": 9.641, "beta": 124.73}, "sites": [["Ca", "2a", 0, 0, 0], ["Ca", "4e", 0.2657, 0.0632, 0.7461], ["Ru", "2d", 0.5, 0, 0.5], ["O", "4e", 0.1592, 0.0478, 0.2749], ["O", "4e", 0.2735, 0.6791, 0.0555], ["O", "4e", 0.4009, 0.2242, 0.0688]], "relaxed_in": "r²SCAN", "starting_structure": "a guess, made by putting other elements into another crystal's structure, and relaxing or resizing it with learned potentials"}, "ground_state": {"method": "r²SCAN", "program": "dft", "energy_above_hull_meV_per_atom": 8}, "notes_on_the_results": {"notes": ["By their coarse meshes of k-points, the list's energies can be several meV off.", "This is the lowest state found from ten collinear starts. The list's distances and energies, per Ru, are from rougher runs with fewer k-points, on the structure relaxed from parallel spins. With the two compared states relaxed and with the full k-points, the best other state lies 4.8 meV per Ru higher. The list leaves out further states, from +18.4 up.", "It is a half-metal, with its gap in the minority spin.", "The ground state leaves out spin–orbit coupling, which is strong on Ru, and can change or remove the moments, and with them the order and any gap."]}}